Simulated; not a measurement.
{"formula": "Tl6PoO12", "space_group": "R-3", "property": "plasma frequency and Fermi velocity", "method": {"name": "r²SCAN", "program": "The DFT code and BoltzTraP2 26.3.1", "known_error": "In our tests on 28 metals, its plasma frequencies missed the measured ones by 13% in the median and were mostly too high, most of all in the magnets Fe and FeSn, at 1.7 and 2.6 times the measured."}, "notes": ["BoltzTraP2 interpolated the bands from 2950 irreducible k-points. The sums over the Fermi surface are at 300 K, without spin–orbit coupling. The plasma frequency is Drude's, unscreened. All electrons are taken to have one mean free path λ, which isn't calculated. Correlations that make electrons heavier are left out.", "The remaining notes are on the crystal's structure and ground state.", "Nearly all the compounds of Po from which the hull is built are copies of like elements' compounds, so a missing competing phase is likelier than usual."], "caution": "Some of these results are doubtful; see the notes after them.", "values": {"plasma_frequency_eV": 0.49, "rms_fermi_velocity_1e5_m_per_s": 2.22, "resistivity_times_mean_free_path_1e-16_ohm_m2": 816, "lowest_plasma_frequency_eV": 0.47, "highest_plasma_frequency_eV": 0.5, "resistivity_times_mean_free_path_along_best_axis_1e-16_ohm_m2": 751, "resistivity_times_mean_free_path_along_worst_axis_1e-16_ohm_m2": 852}, "structure": {"cell": {"a": 9.834, "c": 9.528}, "sites": [["Tl", "18f", 0.0403, 0.2549, 0.6476], ["Po", "3a", 0, 0, 0], ["O", "18f", 0.0218, 0.222, 0.3972], ["O", "18f", 0.0343, 0.1906, 0.8845]], "relaxed_in": "r²SCAN", "starting_structure": "a guess, made by putting other elements into another crystal's structure, with its cell estimated from like compounds, by learned potentials and a fit to DFT's volumes"}, "ground_state": {"method": "r²SCAN", "program": "dft", "energy_above_hull_meV_per_atom": 13, "magnetic_order": "none"}, "notes_on_the_results": {"notes": ["The plasma frequency is 0.50 eV in the ab plane and 0.47 along c, with a root mean square of 0.49. On their own k-mesh, these sums have 0.026 states per eV and atom at the Fermi level.", "The resistivity times λ is 852 × 10⁻¹⁶ Ω m² in the ab plane and 751 along c, with a harmonic mean of 816.", "In this method it has few carriers, whose number rests on a slight overlap of the bands, so these figures are only rough.", "The remaining notes are on the crystal's structure and ground state.", "The ground state's bands, in r²SCAN, touch or overlap only slightly, and that functional can close a real gap."]}, "run_times": {"this_property": ["r²SCAN single point with band energies, 11 runs (19 atoms, 160 k-points): from 9 s (bands at 50 k-points) to 2.0 min (bands at 983 k-points) on 16 vCPUs, summing to 7.0 min.", "BoltzTraP2, band interpolation and Boltzmann transport, 5 runs (19 atoms, 7 bands): from 3 s (50 irreducible k-points) to 45 s (2,950 irreducible k-points) on 4 vCPUs (AMD EPYC), summing to 64 s.", "Together these used 1.9 vCPU-hours."]}}